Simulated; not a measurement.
{"material": "PtPb", "structure_type": "space group P6_3/mmc", "space_group": "P6_3/mmc (194)", "method": "Plane-wave PAW DFT, on a perfect, fully ordered crystal. r²SCAN, PBEsol and RPBE each relaxed it at 0 K within its space group, and searched its primitive cell for a lower electronic or magnetic state. Each keeps its own lattice. The main method is r²SCAN, whose lattice and moments any further method takes, with no such search. Spin–orbit coupling is left out unless it's named. The values are thermal means at 295 K over the interpolated bands' Fermi surface, of both spins. ρλ is the resistivity times the mean free path if every state has the same path, and at equal specularity and reflection a lower one usually means that walls and grain boundaries cost less. Its mean is that of the mean conductivity. The ballistic conductance is per area of the named plane. Sheets are counted in the double-zone scheme where the space group sticks bands together. These values have no lab check of their own.", "conventional_cell_by_method": {"r²SCAN": {"a_A": 4.3225, "c_A": 5.5206}, "PBEsol": {"a_A": 4.2976, "c_A": 5.4781}, "RPBE": {"a_A": 4.435, "c_A": 5.5952}}, "primitive_cell_in_r²SCAN": {"vectors_A": [[4.3225, 0.0, 0.0], [-2.1612, 3.7434, 0.0], [0.0, 0.0, 5.5206]], "fractional_sites": [["Pt", 0.0, 0.0, 0.0], ["Pt", 0.0, 0.0, 0.5], ["Pb", 0.3333, 0.6667, 0.25], ["Pb", 0.6667, 0.3333, 0.75]]}, "by_method": {"r²SCAN": {"rho_lambda_1e-16_ohm_m2": {"along a": 8.67, "along c": 15.7, "mean": 10.2}, "ballistic_conductance_1e15_S_m2": {"(0001)": 0.59, "(10-10)": 0.819, "(11-20)": 0.813, "(10-11)": 0.741, "mean over all planes": 0.736}, "area_of_both_spins_per_A2": 30.0, "mean_speed_1e5_m_s": 9.69, "states_per_eV_and_atom": 0.489}, "PBEsol": {"rho_lambda_1e-16_ohm_m2": {"along a": 8.55, "along c": 15.1, "mean": 9.99}, "ballistic_conductance_1e15_S_m2": {"(0001)": 0.61, "(10-10)": 0.831, "(11-20)": 0.826, "(10-11)": 0.756, "mean over all planes": 0.751}, "area_of_both_spins_per_A2": 30.6, "mean_speed_1e5_m_s": 9.27, "states_per_eV_and_atom": 0.513}, "RPBE": {"rho_lambda_1e-16_ohm_m2": {"along a": 9.7, "along c": 13.9, "mean": 10.8}, "ballistic_conductance_1e15_S_m2": {"(0001)": 0.613, "(10-10)": 0.74, "(11-20)": 0.74, "(10-11)": 0.699, "mean over all planes": 0.695}, "area_of_both_spins_per_A2": 28.3, "mean_speed_1e5_m_s": 8.46, "states_per_eV_and_atom": 0.557}, "r²SCAN with spin–orbit coupling": {"rho_lambda_1e-16_ohm_m2": {"along a": 8.94, "along c": 17.8, "mean": 10.7}, "ballistic_conductance_1e15_S_m2": {"(0001)": 0.542, "(10-10)": 0.788, "(11-20)": 0.783, "(10-11)": 0.706, "mean over all planes": 0.7}, "area_of_both_spins_per_A2": 28.5, "mean_speed_1e5_m_s": 8.79, "states_per_eV_and_atom": 0.496}, "LAK": {"rho_lambda_1e-16_ohm_m2": {"along a": 8.83, "along c": 15.3, "mean": 10.3}, "ballistic_conductance_1e15_S_m2": {"(0001)": 0.598, "(10-10)": 0.807, "(11-20)": 0.803, "(10-11)": 0.734, "mean over all planes": 0.73}, "area_of_both_spins_per_A2": 29.8, "mean_speed_1e5_m_s": 9.71, "states_per_eV_and_atom": 0.491}, "TASK": {"rho_lambda_1e-16_ohm_m2": {"along a": 8.92, "along c": 14.3, "mean": 10.2}, "ballistic_conductance_1e15_S_m2": {"(0001)": 0.619, "(10-10)": 0.801, "(11-20)": 0.798, "(10-11)": 0.74, "mean over all planes": 0.735}, "area_of_both_spins_per_A2": 30.0, "mean_speed_1e5_m_s": 10.0, "states_per_eV_and_atom": 0.488}, "HSE06": {"rho_lambda_1e-16_ohm_m2": {"along a": 8.57, "along c": 18.7, "mean": 10.5}, "ballistic_conductance_1e15_S_m2": {"(0001)": 0.538, "(10-10)": 0.82, "(11-20)": 0.811, "(10-11)": 0.724, "mean over all planes": 0.717}, "area_of_both_spins_per_A2": 29.2, "mean_speed_1e5_m_s": 11.8, "states_per_eV_and_atom": 0.354}}, "mean_rho_lambda": {"range_across_methods_as_percent_of_their_mean": 7.7, "over_copper's_in_the_same_functional": {"r²SCAN": 1.55, "PBEsol": 1.53, "RPBE": 1.56, "r²SCAN with spin–orbit coupling": 1.63, "LAK": 1.56, "TASK": 1.55, "HSE06": 1.59}}, "sheets_in_r²SCAN_at_0_K_with_at_least_1_percent_of_the_area": [{"copies": 1, "form": "open", "percent_of_the_area": 54.0, "mean_speed_1e5_m_s": 10.5}, {"copies": 1, "form": "open", "percent_of_the_area": 41.0, "mean_speed_1e5_m_s": 9.27}, {"copies": 2, "form": "closed, around electrons", "percent_of_the_area": 3.6, "mean_speed_1e5_m_s": 3.06}, {"copies": 3, "form": "closed, around electrons", "percent_of_the_area": 1.4, "mean_speed_1e5_m_s": 7.18}], "percent_of_the_projected_states_within_0.1_eV_of_the_Fermi_level_in_r²SCAN": {"Pt s": 8, "Pt p": 2, "Pt d": 33, "Pb s": 13, "Pb p": 44}, "run_times": ["r²SCAN relaxation of the crystal, with a search for lower electronic states, in the DFT code (4 atoms): 40 s on 32 vCPUs (AMD EPYC).", "PBEsol relaxation of the crystal, with a search for lower electronic states, in the DFT code (4 atoms): 25 s on 32 vCPUs (AMD EPYC).", "RPBE relaxation of the crystal, with a search for lower electronic states, in the DFT code (4 atoms): 18 s on 32 vCPUs (AMD EPYC).", "r²SCAN Fermi surface, in the DFT code (4 atoms): 20 s on 16 vCPUs (Intel Xeon 6975P-C).", "PBEsol Fermi surface, in the DFT code (4 atoms): 6 s on 16 vCPUs (AMD EPYC 9755).", "RPBE Fermi surface, in the DFT code (4 atoms): 10 s on 16 vCPUs (AMD EPYC).", "r²SCAN with spin–orbit coupling Fermi surface, in the DFT code (4 atoms): 23 s on 16 vCPUs (AMD EPYC).", "LAK Fermi surface, in the DFT code (4 atoms): 10 s on 16 vCPUs (AMD EPYC 9755).", "TASK Fermi surface, in the DFT code (4 atoms): 10 s on 16 vCPUs (AMD EPYC).", "HSE06 Fermi surface, in the DFT code (4 atoms): 29 s on 16 vCPUs (Intel Xeon 6975P-C)."]}